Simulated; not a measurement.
{"series": "Adsorption of NH2 on α-Al₂O₃(1-102)", "what_changes": "how the surface is ended", "about": "These values are gathered from the members' own records, and the series may have further members that aren't given here. A pair of members is compared in the methods that have both. The methods disagree on it if two put it in opposite orders, each by more than any stated margin, and it's otherwise too close to tell if one is within that margin. Signs are counted likewise. A percentage is null where the mean size is within the margin. Agreement between methods doesn't show that they're right.", "quantities": [{"quantity": "adsorption energy, in eV", "methods_and_checks": ["Plane-wave PAW DFT, with one adsorbate in a periodic slab's cell. A learned potential proposed the poses, r²SCAN+rVV10 relaxed the best, and the other functionals took its lowest structure, which they relaxed again on metals and left as it was elsewhere, so another form may be lower in them. Each value is for the lowest structure found in which the adsorbate stays whole, counted from the clean slab and the free adsorbate, and is negative for binding. A member that reacted in every start, or in effect in its lowest structure, is missing. Reactions weren't searched for and no barrier was calculated, so a member with no remark on a lower product may be only metastable too. Members can also differ in their cell, as each one's coverage shows, and unlike surfaces in their slab's thickness and in how fully they're ended."], "members": [{"member": "bare α-Al₂O₃(1-102)", "note": "0.8 per nm²; N bonded to the surface's Al at 1.96 Å, hydrogen-bonded; its class is unchecked against measurements", "r²SCAN+rVV10": -1.56, "rev-vdW-DF2": -1.52, "RPBE-D3": -1.4, "HSE06-D3": -1.48, "ωB97M-V": -1.46}, {"member": "fluorinated α-Al₂O₃(1-102), with 8.2 terminal F and 8.2 bridging F per nm²", "note": "0.8 per nm²; N bonded to the surface's Al at 1.94 Å, with 2 Al–O and 1 Al–F bonds of the slab opened; counted from a metastable form of the clean slab; its class is unchecked against measurements", "r²SCAN+rVV10": -2.08, "rev-vdW-DF2": -1.94, "RPBE-D3": -1.81, "HSE06-D3": -1.94, "ωB97M-V": -1.99}, {"member": "hydroxylated α-Al₂O₃(1-102), with 4.1 terminal OH and 4.1 bridging OH per nm²", "note": "0.8 per nm²; N bonded to the surface's Al at 1.95 Å, hydrogen-bonded; counted from a metastable form of the clean slab; its class is unchecked against measurements", "r²SCAN+rVV10": -1.78, "rev-vdW-DF2": -1.69, "RPBE-D3": -1.57, "HSE06-D3": -1.65, "ωB97M-V": -1.68}], "agreement": {"margin": 0.05, "all methods": {"on_each_member's_sign": {"agree": 3, "disagree": 0}, "on_each_pair's_order": {"agree": 3, "disagree": 0}}, "rev-vdW-DF2 against r²SCAN+rVV10": {"on_each_member's_sign": {"agree": 3, "disagree": 0}, "on_each_pair's_order": {"agree": 3, "disagree": 0}, "mean_difference": 0.09, "mean_absolute_difference_as_percent_of_the_mean_size": 5.0, "mean_absolute_difference_in_changes_between_members_as_percent_of_their_mean_size": 19.2}, "RPBE-D3 against r²SCAN+rVV10": {"on_each_member's_sign": {"agree": 3, "disagree": 0}, "on_each_pair's_order": {"agree": 3, "disagree": 0}, "mean_difference": 0.213, "mean_absolute_difference_as_percent_of_the_mean_size": 11.8, "mean_absolute_difference_in_changes_between_members_as_percent_of_their_mean_size": 21.2}, "HSE06-D3 against r²SCAN+rVV10": {"on_each_member's_sign": {"agree": 3, "disagree": 0}, "on_each_pair's_order": {"agree": 3, "disagree": 0}, "mean_difference": 0.117, "mean_absolute_difference_as_percent_of_the_mean_size": 6.5, "mean_absolute_difference_in_changes_between_members_as_percent_of_their_mean_size": 11.5}, "ωB97M-V against r²SCAN+rVV10": {"on_each_member's_sign": {"agree": 3, "disagree": 0}, "on_each_pair's_order": {"agree": 3, "disagree": 0}, "mean_difference": 0.0967, "mean_absolute_difference_as_percent_of_the_mean_size": 5.4, "mean_absolute_difference_in_changes_between_members_as_percent_of_their_mean_size": 1.9}}}]}